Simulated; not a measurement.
{"subject": "Segregation of Pd to the Σ13 (320)[001] symmetric tilt boundary of Cu (fcc)", "series": ["Guests at the Σ13 (320)[001] symmetric tilt boundary of Cu (fcc), in which the guest changes", "Pd at the grain boundaries of Cu (fcc), in which the boundary changes", "Pd at the Σ13 (320)[001] symmetric tilt boundary of fcc metals, in which the host changes"], "method": "Plane-wave PAW r²SCAN, at a cutoff of 450 eV, with no spin–orbit coupling, zero-point energy or entropy. The periodic cell has 150 sites and one guest for every 0.69 nm² of the boundary, 8.4 Å from its images. Its size is fixed, and its second boundary, whose atoms are held, is 12.6 Å away. The learned potential PET-MAD proposed forms at the boundary from 23 starts. r²SCAN relaxed 7 of those forms, mostly the likeliest to be lowest. The perfect crystal, in a cell of 108 sites, was searched likewise. The starts had the guest both on sites and in holes, and an atom that it replaces goes to the perfect crystal. A guest beside a vacancy wasn't tried, and a large one may lie lower there. Relaxations ran to 0.015 eV/Å, looser than the program's default, on 6 k-points with a Gaussian smearing of 0.25 eV. Each energy is a single point on 35 k-points, at a smearing of 0.15 eV, with a search for lower electronic states, extrapolated to no smearing. In those the program solves a few k-points and interpolates to the rest, which isn't its default, and the search's trials take a coarser mesh. The other cells' meshes are about as dense. The other methods are such single points on r²SCAN's lowest structures, scaled to their own volume of Cu: PBEsol (360 eV, lengths × 0.9964) and RPBE (360 eV, lengths × 1.0269). Neighbours are an element's atoms up to 1.25 times as far as its nearest. A segregation energy is a form's energy less that of the guest's lowest form in the perfect crystal, so a negative one means that the boundary binds it. Whether the guest would dissolve or precipitate isn't tested.", "known_errors": "In our tests on 14 cases in metals, twice the area moved the lowest segregation energy by 0.04 eV on average (6% of the mean size, and at most 0.20 eV), and the change in the work of separation by 0.05 eV on average (5% of the mean size, and at most 0.39 eV). Harder searches on other potentials found a form over 0.05 eV lower, in the bulk or at the boundary, in none of 40 random cases, and on the faces in 1 of 40.", "lab_check": "This sort missed its lab check, of segregation energies in metals. Differences between guests' enthalpies in one metal were off by 0.43 eV, or 139% of their measured size. The median of three of our higher-energy boundaries stood for a polycrystal. Ours is the lowest site's energy at 0 K, while a measurement is made hot, and averages over many sites.", "clean_boundary": {"method": "r²SCAN", "crystal": "fcc", "sigma": 13, "disorientation_deg": 22.62, "energy_J_m2": 0.842, "excess_volume_A": 0.23, "work_of_separation_J_m2": 3.01, "roomiest_hole_radius_A": 1.97, "roomiest_hole_radius_in_the_bulk_A": 1.79, "repeat_in_coincidence_cells": 1, "found_by": "A search of 3,648 trials on interatomic potentials, ranked by the learned PET-MAD, varied the grains' slide, the boundary's number of atoms and its repeat, at the crystal's composition. r²SCAN relaxed the lowest candidates, and this is the lowest of those that ended soundly, or the simplest that ties with it. Another form lies within 3% of its energy."}, "in_the_perfect_crystal": [{"form": "in place of Cu", "r²SCAN": {"site_without_the_guest": {"neighbours": "12 Cu at a mean 2.53 Å", "Voronoi_volume_A3": 11.4}, "guest_to_neighbours_A": {"Cu": [2.57, 2.57, 2.57, 2.57, 2.57, 2.57, 2.57, 2.57, 2.57, 2.57, 2.57, 2.57]}, "guest_Voronoi_volume_A3": 12.0, "largest_move_of_the_host_A": 0.04, "guest_Bader_charge_e": -0.41}}], "at_the_boundary": [{"form": "in place of Cu, on the plane (the roomiest site)", "such_places_per_nm2": 4.34, "r²SCAN": {"site_without_the_guest": {"neighbours": "13 Cu at a mean 2.68 Å", "Voronoi_volume_A3": 13.4}, "guest_to_neighbours_A": {"Cu": [2.68, 2.68, 2.68, 2.68, 2.68, 2.68, 2.69, 2.69, 2.69, 2.69, 2.72, 2.8, 2.8]}, "guest_Voronoi_volume_A3": 13.9, "largest_move_of_the_host_A": 0.06, "guest_Bader_charge_e": -0.34, "segregation_energy_eV": -0.39}}, {"form": "in place of Cu, 1.7 Å from the plane", "such_places_per_nm2": 8.68, "r²SCAN": {"site_without_the_guest": {"neighbours": "11 Cu at a mean 2.56 Å", "Voronoi_volume_A3": 12.5}, "guest_to_neighbours_A": {"Cu": [2.47, 2.47, 2.52, 2.59, 2.59, 2.66, 2.66, 2.66, 2.71, 2.73, 2.73]}, "guest_Voronoi_volume_A3": 13.3, "largest_move_of_the_host_A": 0.12, "guest_Bader_charge_e": -0.36, "segregation_energy_eV": -0.13}}, {"form": "in place of Cu, 2.7 Å from the plane", "such_places_per_nm2": 8.68, "r²SCAN": {"site_without_the_guest": {"neighbours": "12 Cu at a mean 2.55 Å", "Voronoi_volume_A3": 11.8}, "guest_to_neighbours_A": {"Cu": [2.55, 2.55, 2.55, 2.56, 2.56, 2.57, 2.62, 2.62, 2.64, 2.64, 2.67, 2.75]}, "guest_Voronoi_volume_A3": 12.5, "largest_move_of_the_host_A": 0.11, "guest_Bader_charge_e": -0.4, "segregation_energy_eV": -0.1}}, {"form": "in place of Cu, 1.3 Å from the plane", "such_places_per_nm2": 8.68, "r²SCAN": {"site_without_the_guest": {"neighbours": "12 Cu at a mean 2.56 Å", "Voronoi_volume_A3": 11.8}, "guest_to_neighbours_A": {"Cu": [2.52, 2.55, 2.55, 2.57, 2.57, 2.58, 2.61, 2.64, 2.64, 2.65, 2.68, 2.68]}, "guest_Voronoi_volume_A3": 12.5, "largest_move_of_the_host_A": 0.1, "guest_Bader_charge_e": -0.41, "segregation_energy_eV": -0.09}}, {"form": "in place of Cu, on the plane", "such_places_per_nm2": 4.34, "r²SCAN": {"site_without_the_guest": {"neighbours": "11 Cu at a mean 2.51 Å", "Voronoi_volume_A3": 11.8}, "guest_to_neighbours_A": {"Cu": [2.52, 2.52, 2.55, 2.55, 2.55, 2.55, 2.56, 2.56, 2.56, 2.56, 2.69]}, "guest_Voronoi_volume_A3": 12.5, "largest_move_of_the_host_A": 0.08, "guest_Bader_charge_e": -0.39, "segregation_energy_eV": 0.0}}, {"form": "on a site of Cu, whose atom it has pushed into a hole, 1.3 Å from the plane", "such_places_per_nm2": 8.68, "r²SCAN": {"site_without_the_guest": {"neighbours": "12 Cu at a mean 2.56 Å", "Voronoi_volume_A3": 11.8}, "guest_to_neighbours_A": {"Cu": [2.57, 2.58, 2.6, 2.6, 2.61, 2.61, 2.64, 2.69, 2.71, 2.71, 2.75, 2.77, 2.77]}, "guest_Voronoi_volume_A3": 12.9, "largest_move_of_the_host_but_for_the_pushed_atom_A": 0.55, "guest_Bader_charge_e": -0.38, "segregation_energy_eV": 0.07}}, {"form": "in place of Cu, 1.1 Å from the plane (the tightest site)", "such_places_per_nm2": 8.68, "r²SCAN": {"site_without_the_guest": {"neighbours": "10 Cu at a mean 2.46 Å", "Voronoi_volume_A3": 11.3}, "guest_to_neighbours_A": {"Cu": [2.35, 2.46, 2.48, 2.48, 2.53, 2.53, 2.6, 2.6, 2.63, 2.64]}, "guest_Voronoi_volume_A3": 12.5, "largest_move_of_the_host_A": 0.16, "guest_Bader_charge_e": -0.43, "segregation_energy_eV": 0.22}}], "lowest_form": {"segregation_energy_eV": {"r²SCAN": -0.39, "PBEsol": -0.37, "RPBE": -0.28}, "agreement": "The methods agree on the sign. In r²SCAN, PBEsol and RPBE the boundary binds the guest. They span 0.11 eV, or 28% of the largest."}, "cohesion": {"method": "The cell is parted at the weakest cut that was found for the clean boundary (others may be as weak) by 13 Å of vacuum, with a dipole correction, and relaxed. The change in the work of separation is the guest's energy on the faces less that in its lowest form at the boundary (Rice and Wang's measure), so a positive one strengthens it and a negative one embrittles it. This is ideal brittle parting, with no plasticity, and it matters only as far as the guest gathers there. r²SCAN relaxed 7 of the potential's forms on the faces.", "lab_check": "This sort passed its lab check, of the sign of a guest's effect on cohesion in metals. Most of those measurements are loose, and the size of the change is unchecked.", "with_the_guest_in_its_lowest_form_on_or_just_under_either_face": {"form": "in place of Cu, 0.7 Å beneath the outermost plane of a face, though open to the vacuum", "r²SCAN": {"site_without_the_guest": {"neighbours": "9 Cu at a mean 2.51 Å"}, "guest_to_neighbours_A": {"Cu": [2.54, 2.54, 2.54, 2.57, 2.57, 2.61, 2.62, 2.62, 2.64]}, "largest_move_of_the_host_A": 0.09, "guest_Bader_charge_e": -0.39, "change_in_work_function_eV": 0.05, "segregation_energy_eV": -0.14}, "change_in_work_of_separation_eV_per_guest": {"r²SCAN": 0.25, "PBEsol": 0.28, "RPBE": 0.2}, "at_this_coverage": {"r²SCAN": {"J_m2": 0.06, "percent_of_the_clean_work": 1.9}}, "agreement": "The methods agree on the sign. In r²SCAN, PBEsol and RPBE it raises the work of separation of the boundary. They span 0.08 eV, or 29% of the largest."}, "with_the_guest_left_where_that_cut_finds_it": {"form": "in place of Cu, 0.3 Å beneath the outermost plane of a face", "r²SCAN": {"site_without_the_guest": {"neighbours": "7 Cu at a mean 2.48 Å"}, "guest_to_neighbours_A": {"Cu": [2.56, 2.56, 2.57, 2.57, 2.57, 2.58, 2.59]}, "largest_move_of_the_host_A": 0.07, "guest_Bader_charge_e": -0.32, "change_in_work_function_eV": 0.03, "segregation_energy_eV": -0.08}, "change_in_work_of_separation_eV_per_guest": {"r²SCAN": 0.31, "PBEsol": 0.37, "RPBE": 0.26}, "at_this_coverage": {"r²SCAN": {"J_m2": 0.07, "percent_of_the_clean_work": 2.4}}, "agreement": "The methods agree on the sign. In r²SCAN, PBEsol and RPBE it raises the work of this parting, which isn't the easiest. They span 0.11 eV, or 30% of the largest."}}, "structure": {"about": "The lowest form at the boundary, relaxed in r²SCAN, in Å, from the guest outwards. The boundary is normal to z.", "cell": [[5.363, 6.446, 0.0], [-5.363, 6.446, 0.0], [0.0, 0.0, 25.242]], "atoms": "Pd 0.00 0.00 0.00; Cu 0.00 -2.43 -1.14; Cu 0.00 -2.43 1.14; Cu 1.80 1.52 -1.29; Cu -1.80 1.52 -1.29; Cu -1.80 1.52 1.29; Cu 1.80 1.52 1.29; Cu 1.79 -0.92 -1.78; Cu -1.79 -0.92 1.78; Cu -1.80 -0.92 -1.78; Cu 1.80 -0.92 1.78; Cu 0.00 2.72 0.00; Cu 0.00 0.53 2.75; Cu 0.00 0.53 -2.75; Cu 3.56 0.01 0.00; Cu -3.56 0.01 0.00; Cu 0.00 3.02 -2.45; Cu 0.00 3.02 2.46; Cu 0.00 -1.91 -3.45; Cu 0.00 -1.91 3.45; Cu -1.79 -3.76 0.00; Cu 1.79 -3.76 0.00; Cu -3.58 0.52 2.73; Cu 3.58 0.52 -2.73; Cu -3.58 0.52 -2.73; Cu 3.58 0.52 2.73; Cu -1.79 4.04 1.14; Cu 1.79 4.04 -1.13; Cu 1.79 4.04 1.14; Cu -1.79 4.04 -1.13; Cu 1.79 -3.44 -2.45; Cu -1.79 -3.44 -2.46; Cu -1.79 -3.44 2.46; Cu 1.79 -3.44 2.46; Cu 1.79 2.01 -3.83; Cu -1.79 2.01 -3.83; Cu -1.79 2.01 3.83; Cu -1.79 -0.44 4.30; Cu -1.79 -0.44 -4.30; Cu 1.79 -0.44 -4.30; Cu 1.79 -0.44 4.30; Cu 1.79 2.01 3.83; Cu 0.00 -4.94 -1.27; Cu 0.00 -4.94 1.27; Cu 3.58 -1.91 -3.44; Cu -3.58 -1.91 -3.44; Cu -3.58 -1.91 3.45; Cu 3.58 -1.91 3.45; Cu 0.00 1.03 5.27; Cu 0.00 1.03 -5.27; Cu 0.00 5.53 1.74; Cu 0.00 5.53 -1.74; Cu 0.00 -4.43 -3.82; Cu 0.00 -4.43 3.82; Cu 1.79 -2.92 -4.89; Cu -1.79 -2.92 -4.89; Cu -1.79 -2.92 4.89; Cu 1.79 -2.92 4.89; Cu 0.00 3.53 -4.89; Cu 0.00 3.53 4.89; Cu 0.00 -1.43 -5.87; Cu 0.00 -1.43 5.87; Cu 3.58 1.03 5.27; Cu -3.58 1.03 5.27; Cu -3.58 1.03 -5.27; Cu 3.58 1.03 -5.27; Cu -1.79 0.04 6.77; Cu 1.79 0.04 6.77; Cu 1.79 0.05 -6.77; Cu -1.79 0.05 -6.77; Cu 3.58 -1.43 -5.87; Cu -3.58 -1.43 -5.87; Cu -3.58 -1.43 5.87; Cu 3.58 -1.43 5.87; Cu 1.79 2.53 -6.32; Cu -1.79 2.53 6.32; Cu 1.79 2.53 6.32; Cu -1.79 2.53 -6.32; Cu 0.00 6.01 4.29; Cu 0.00 6.01 -4.29; Cu 0.00 -3.91 -6.32; Cu 0.00 -3.91 6.32; Cu 0.00 1.54 7.74; Cu 0.00 1.54 -7.74; Cu 1.79 -2.41 -7.37; Cu -1.79 -2.41 -7.37; Cu -1.79 -2.41 7.37; Cu 1.79 -2.41 7.37; Cu 0.00 -0.94 -8.34; Cu 0.00 -0.94 8.34; Cu 0.00 4.03 -7.37; Cu 0.00 4.03 7.37; Cu -3.58 1.54 7.74; Cu 3.58 1.54 7.74; Cu -3.58 1.54 -7.74; Cu 3.58 1.54 -7.74; Cu 3.58 -0.94 -8.34; Cu -3.58 -0.94 8.34; Cu 3.58 -0.94 8.34; Cu -3.58 -0.94 -8.34; Cu 0.00 -6.40 -6.77; Cu 0.00 -6.40 6.77; Cu -1.79 0.52 9.18; Cu 1.79 0.52 9.18; Cu 1.79 0.52 -9.18; Cu -1.79 0.52 -9.18; Cu 0.00 -3.39 8.81; Cu 0.00 -3.39 -8.81; Cu -1.79 3.05 8.81; Cu 1.79 3.05 8.81; Cu 1.79 3.05 -8.81; Cu -1.79 3.05 -8.81; Cu 1.79 -1.90 -9.91; Cu 1.79 -1.90 9.91; Cu -1.79 -1.90 9.91; Cu -1.79 -1.90 -9.91; Cu 0.00 2.05 10.17; Cu 0.00 2.05 -10.17; Cu 0.00 -0.47 10.88; Cu 0.00 -0.47 -10.89; Cu 0.00 4.55 9.91; Cu 0.00 4.55 -9.91; Cu 0.00 -5.92 9.18; Cu 0.00 -5.92 -9.18; Cu -3.58 2.05 10.17; Cu 3.58 2.05 10.17; Cu 3.58 2.05 -10.17; Cu -3.58 2.05 -10.17; Cu 3.58 -0.47 10.88; Cu -3.58 -0.47 10.88; Cu 3.58 -0.47 -10.89; Cu -3.58 -0.47 -10.89; Cu -1.79 1.02 11.49; Cu 1.79 1.02 11.49; Cu -1.79 1.02 -11.49; Cu 1.79 1.02 -11.49; Cu 0.00 -2.90 11.35; Cu 0.00 -2.90 -11.35; Cu 1.79 3.55 11.35; Cu -1.79 3.55 11.35; Cu 1.79 3.55 -11.35; Cu -1.79 3.55 -11.35; Cu 0.00 -5.42 11.49; Cu 0.00 -5.42 -11.49; Cu -1.79 -1.40 12.62; Cu 1.79 -1.40 12.62; Cu 0.00 2.37 12.62; Cu 1.79 -4.08 12.62; Cu -1.79 -4.08 12.62; Cu 0.00 5.05 12.62"}, "run_times": ["relaxations with the learned potential PET-MAD, which propose the guest's sites, 3 runs (108 to 150 atoms): 105 to 298 s each on 16 vCPUs (AMD EPYC).", "r²SCAN relaxation, 4 runs (108 to 109 atoms): 95 to 581 s each on 8 vCPUs (AMD EPYC, Intel Xeon).", "r²SCAN single point, with a search for lower electronic states, in the DFT code, 11 runs (108 to 151 atoms): 354 to 2,531 s each on 16 vCPUs (AMD EPYC, Intel Xeon).", "PBEsol stresses of the perfect crystal, for its lattice, in the DFT code (1 atoms): 4 s on 16 vCPUs (AMD EPYC).", "PBEsol single point, with a search for lower electronic states, in the DFT code, 2 runs (108 atoms): 319 to 755 s each on 8 vCPUs (AMD EPYC, AMD EPYC 9755).", "RPBE stresses of the perfect crystal, for its lattice, in the DFT code (1 atoms): 5 s on 16 vCPUs (AMD EPYC).", "RPBE single point, with a search for lower electronic states, in the DFT code, 2 runs (108 atoms): 466 to 731 s each on 8 vCPUs (AMD EPYC, Intel Xeon).", "r²SCAN relaxation, 10 runs (150 to 151 atoms): 117 to 402 s each on 16 vCPUs (AMD EPYC, AMD EPYC 9755, Intel Xeon).", "PBEsol single point, with a search for lower electronic states, in the DFT code, 3 runs (150 atoms): 28 to 35 s each on one H100.", "PBEsol single point, with a search for lower electronic states, in the DFT code, 2 runs (150 atoms): 21 to 34 s each on one H200.", "RPBE single point, with a search for lower electronic states, in the DFT code, 3 runs (150 atoms): 30 s each on one H100.", "RPBE single point, with a search for lower electronic states, in the DFT code, 2 runs (150 atoms): 21 to 28 s each on one H200.", "r²SCAN relaxation (150 atoms): 16 s on one H200.", "r²SCAN relaxation, 8 runs (150 to 151 atoms): 12 to 15 s each on one H100.", "r²SCAN single point, with a search for lower electronic states, in the DFT code, 3 runs (150 atoms): 60 to 66 s each on one H100."]}